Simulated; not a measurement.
{"series": "Ordered monolayers: R–NH₂ → RNH₂*; bare Ti(0001); 4.49 molecules per nm²", "what_changes": "the tail", "about": "These values are gathered from the members' own records, and the series may have further members that aren't given here. A pair of members is compared in the methods that have both. The methods disagree on it if two put it in opposite orders, each by more than any stated margin, and it's otherwise too close to tell if one is within that margin. Signs are counted likewise. A percentage is null where the mean size is within the margin. Agreement between methods doesn't show that they're right.", "quantities": [{"quantity": "the energy of the equation, per molecule, in eV", "methods_and_checks": ["Plane-wave PAW DFT in VASP 6.6.1, at 0 K with no vibrations. rev-vdW-DF2 relaxed the structures, and r²SCAN+rVV10, optB88-vdW and BEEF-vdW are single points on those. These calculations missed our marks against measured monolayers, as their changes of work function are off by 69 to 87%, mostly too negative, and their energies are unchecked. A second, harder search of 55 random layers found a packing over 0.1 eV lower for 3 of them, by up to 0.3 eV (16%). It moved their changes of work function, which depend strongly on the packing, by about 0.14 eV (12%) on average, and by up to 1.6 eV."], "members": [{"member": "R = butyl", "note": "A run with spin in rev-vdW-DF2, on the relaxations' k-points, kept 2.3 μB a cell, which the values leave out.", "rev-vdW-DF2": -1.35, "r²SCAN+rVV10": -1.47, "optB88-vdW": -1.49, "BEEF-vdW": -1.14}, {"member": "R = phenyl", "note": "This layer is overcrowded: in rev-vdW-DF2 that of 3.37 per nm², at -3.16 eV a molecule, is lower even per area. Not every molecule has a bond to the face, going by distances. A ring has leant over, and binds the metal through its own carbons, so its values are unlike an upright layer's, which in BEEF-vdW is often the lower. A run with spin in rev-vdW-DF2, on the relaxations' k-points, kept 4.0 μB a cell, which the values leave out.", "rev-vdW-DF2": -2.29, "r²SCAN+rVV10": -2.67, "optB88-vdW": -2.28, "BEEF-vdW": -1.61}, {"member": "R = octyl", "note": "A run with spin in rev-vdW-DF2, on the relaxations' k-points, kept 2.3 μB a cell, which the values leave out.", "rev-vdW-DF2": -1.69, "r²SCAN+rVV10": -1.82, "optB88-vdW": -1.97, "BEEF-vdW": -1.38}, {"member": "R = dodecyl", "note": "A run with spin in rev-vdW-DF2, on the relaxations' k-points, kept 2.3 μB a cell, which the values leave out.", "rev-vdW-DF2": -2.03, "r²SCAN+rVV10": -2.16, "optB88-vdW": -2.45, "BEEF-vdW": -1.66}, {"member": "R = octadecyl", "note": "A run with spin in rev-vdW-DF2, on the relaxations' k-points, kept 2.3 μB a cell, which the values leave out.", "rev-vdW-DF2": -2.54, "r²SCAN+rVV10": -2.71, "optB88-vdW": -3.19, "BEEF-vdW": -1.94}], "agreement": {"margin": 0.1, "all methods": {"on_each_member's_sign": {"agree": 5, "disagree": 0}, "on_each_pair's_order": {"agree": 8, "disagree": 1, "too_close_to_tell": 1}}, "r²SCAN+rVV10 against rev-vdW-DF2": {"on_each_member's_sign": {"agree": 5, "disagree": 0}, "on_each_pair's_order": {"agree": 9, "disagree": 0, "too_close_to_tell": 1}, "mean_difference": -0.186, "mean_absolute_difference_as_percent_of_the_mean_size": 9.4, "mean_absolute_difference_in_changes_between_members_as_percent_of_their_mean_size": 18.8}, "optB88-vdW against rev-vdW-DF2": {"on_each_member's_sign": {"agree": 5, "disagree": 0}, "on_each_pair's_order": {"agree": 9, "disagree": 1}, "mean_difference": -0.296, "mean_absolute_difference_as_percent_of_the_mean_size": 15.2, "mean_absolute_difference_in_changes_between_members_as_percent_of_their_mean_size": 53.7}, "BEEF-vdW against rev-vdW-DF2": {"on_each_member's_sign": {"agree": 5, "disagree": 0}, "on_each_pair's_order": {"agree": 9, "disagree": 0, "too_close_to_tell": 1}, "mean_difference": 0.434, "mean_absolute_difference_as_percent_of_the_mean_size": 21.9, "mean_absolute_difference_in_changes_between_members_as_percent_of_their_mean_size": 41.3}}}, {"quantity": "the change of work function, in eV", "methods_and_checks": ["Plane-wave PAW DFT in VASP 6.6.1, at 0 K with no vibrations. rev-vdW-DF2 relaxed the structures, and r²SCAN+rVV10, optB88-vdW and BEEF-vdW are single points on those. These calculations missed our marks against measured monolayers, as their changes of work function are off by 69 to 87%, mostly too negative, and their energies are unchecked. A second, harder search of 55 random layers found a packing over 0.1 eV lower for 3 of them, by up to 0.3 eV (16%). It moved their changes of work function, which depend strongly on the packing, by about 0.14 eV (12%) on average, and by up to 1.6 eV."], "members": [{"member": "R = butyl", "note": "A run with spin in rev-vdW-DF2, on the relaxations' k-points, kept 2.3 μB a cell, which the values leave out.", "rev-vdW-DF2": -2.66, "r²SCAN+rVV10": -2.91, "optB88-vdW": -2.66, "BEEF-vdW": -2.58}, {"member": "R = phenyl", "note": "This layer is overcrowded: in rev-vdW-DF2 that of 3.37 per nm², at -3.16 eV a molecule, is lower even per area. Not every molecule has a bond to the face, going by distances. A ring has leant over, and binds the metal through its own carbons, so its values are unlike an upright layer's, which in BEEF-vdW is often the lower. A run with spin in rev-vdW-DF2, on the relaxations' k-points, kept 4.0 μB a cell, which the values leave out.", "rev-vdW-DF2": -1.9, "r²SCAN+rVV10": -2.21, "optB88-vdW": -1.89, "BEEF-vdW": -1.79}, {"member": "R = octyl", "note": "A run with spin in rev-vdW-DF2, on the relaxations' k-points, kept 2.3 μB a cell, which the values leave out.", "rev-vdW-DF2": -2.71, "r²SCAN+rVV10": -2.95, "optB88-vdW": -2.72, "BEEF-vdW": -2.67}, {"member": "R = dodecyl", "note": "A run with spin in rev-vdW-DF2, on the relaxations' k-points, kept 2.3 μB a cell, which the values leave out.", "rev-vdW-DF2": -2.66, "r²SCAN+rVV10": -2.9, "optB88-vdW": -2.67, "BEEF-vdW": -2.61}, {"member": "R = octadecyl", "note": "A run with spin in rev-vdW-DF2, on the relaxations' k-points, kept 2.3 μB a cell, which the values leave out.", "rev-vdW-DF2": -2.7, "r²SCAN+rVV10": -2.95, "optB88-vdW": -2.72, "BEEF-vdW": -2.64}], "agreement": {"margin": 0.3, "all methods": {"on_each_member's_sign": {"agree": 5, "disagree": 0}, "on_each_pair's_order": {"agree": 4, "disagree": 0, "too_close_to_tell": 6}}, "r²SCAN+rVV10 against rev-vdW-DF2": {"on_each_member's_sign": {"agree": 5, "disagree": 0}, "on_each_pair's_order": {"agree": 4, "disagree": 0, "too_close_to_tell": 6}, "mean_difference": -0.258, "mean_absolute_difference_as_percent_of_the_mean_size": 10.2, "mean_absolute_difference_in_changes_between_members_as_percent_of_their_mean_size": 9.0}, "optB88-vdW against rev-vdW-DF2": {"on_each_member's_sign": {"agree": 5, "disagree": 0}, "on_each_pair's_order": {"agree": 4, "disagree": 0, "too_close_to_tell": 6}, "mean_difference": -0.006, "mean_absolute_difference_as_percent_of_the_mean_size": 0.4, "mean_absolute_difference_in_changes_between_members_as_percent_of_their_mean_size": 4.2}, "BEEF-vdW against rev-vdW-DF2": {"on_each_member's_sign": {"agree": 5, "disagree": 0}, "on_each_pair's_order": {"agree": 4, "disagree": 0, "too_close_to_tell": 6}, "mean_difference": 0.068, "mean_absolute_difference_as_percent_of_the_mean_size": 2.7, "mean_absolute_difference_in_changes_between_members_as_percent_of_their_mean_size": 10.2}}}]}